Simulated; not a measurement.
{"material": "Pnma Ir₂Si(010) on R-3m LaSb₅O₁₂(10-14)", "family": "metals on semiconductors and insulators", "design": {"substrate": "LaSb5O12", "film": "Ir2Si", "fit": 1}, "method": "One abrupt interface between two stoichiometric slabs in vacuum, at 0 K, with the film strained to the substrate. Indices are on the axes of each space group's standard setting. Each crystal was relaxed beforehand in r²SCAN+rVV10 in VASP. The learned potential PET-MAD ranked its faces and endings, and with D3 chose the arrangement, and but for magnetic metals and some other magnets set the film's thinning and inner displacements and each slab's far face, which DFT holds as they are. r²SCAN+rVV10 in our DFT code (PAW, 480 eV, dipole correction) relaxed up to 6 Å on each side of the interface, and the same atoms of each slab alone, for up to three pairs of endings. The values are those of the pair with the highest work of separation less the cost of its two cuts, which is the potential's less what the bare slabs gain in DFT. Band edges are those of the unstrained bulk crystals in HSE06, plus any spin–orbit shift from r²SCAN in VASP, lined up by the atoms' potentials in each slab's middle, and followed to the interface along any field there.", "check_against_measurements": {"summary": "The barriers were compared with published measurements on 249 pairs, whatever face was measured and with a pair's two barriers related by its measured gap, and were 0.45 eV off for electrons and 0.53 for holes (root mean square), with the largest misses on wide gaps. Their differences between two substrates under one metal beat predicting none, though for electrons only narrowly without the gaps of over 5 eV, but those between two metals on one substrate didn't: they were 0.44 eV off against 0.38, though 70% of those measured at 0.2 eV or more had the right sign. The works were compared with those of 62 pairs, mostly from liquid drops on ceramics or glass and then raised by 28% (the median by which the solid metals' calculated surface energies exceed their liquids' measured surface tensions), and were 0.76 J/m² too high on average, most of all on nitrides, SiC and diamond, and their differences were worse than predicting none (1.04 against 0.54 J/m²). The dipole is unchecked. Where two metals' barriers were calculated to differ by 0.65 eV or more, the measured difference was typically a third of that, so a ranking of metals is the calculation's, and may not hold in real contacts. The 25 electron barriers that were calculated at 0.6 eV or less, with 1.5 eV or more for holes, were 0.5 eV too low on average. About a fifth of the library was added after this comparison: most of its magnets, ordered alloys and semimetals, every crystal of over 24 atoms, and those with Pr, Nd or a noble gas. Eleven electron barriers with those metals, seven of them Cr's, were then 0.77 eV off, or 0.43 without Cr on BN, which was 2.2 eV too low. Three more were stopped unfinished.", "properties": {"electron barrier": {"bar": "missed, with an error in a change of substrate of 0.63 eV, against a bar of 0.40 and 1.31 for predicting no change", "least_change_taken_as_resolved": "0.65 eV"}, "hole barrier": {"bar": "missed, with an error in a change of substrate of 0.80 eV, against a bar of 0.40 and 1.71 for predicting no change", "least_change_taken_as_resolved": "0.8 eV"}}, "failed": {"a barrier's change between two metals on one substrate": "an error of 0.44 eV, against a bar of 0.40 and 0.38 for predicting no change", "work of separation": "an error in a change of 1.04 J/m², against a bar of 0.45 and 0.54 for predicting no change"}}, "known_limit": "Against measurements of liquid metals on crystals with a gap, this method's works of separation did worse than predicting no change. They are those of ideal, clean faces, and can be many times the measured ones, above all on diamond, SiC and nitrides.", "warnings": ["Nothing tests how far the two crystals would react in time, or whether this interface could be grown. Other faces, endings or oxygen contents can give very different values."], "caution": "Some of these results are doubtful; see the notes after them.", "substrate": {"formula": "LaSb5O12", "space_group": "R-3m", "lattice_lengths_A": [7.285, 7.285, 16.403], "face": "(10-14)", "cells_in_the_ending": 1, "outer_planes_before_relaxing": "O, Sb at 0.7 Å, SbO₃ at 1.2 Å, LaSbO₄ at 2.5 Å (the cut goes through a plane of O₃, and leaves it partly filled, with O)", "on_the_relaxed_bare_face": "each element's outermost atom lies at a depth of 0.0 Å for O, 0.6 Å for Sb and 2.1 Å for La", "hse06_gap_eV": 4.7, "r2scan_rvv10_gap_without_spin_orbit_coupling_eV": 3.91, "spin_orbit_coupling_included": true, "bare_ionisation_energy_eV": 8.49, "bare_electron_affinity_eV": 3.79}, "film": {"formula": "Ir2Si", "space_group": "Pnma", "lattice_lengths_A": [5.265, 3.976, 7.646], "face": "(010)", "cells_in_the_ending": 1, "outer_planes_before_relaxing": "Ir₄Si₂, Ir₄Si₂ at 2.0 Å", "on_the_relaxed_bare_face": "each element's outermost atom lies at a depth of 0.0 Å for Si and 0.1 Å for Ir", "note": "The lattice lengths are the unstrained crystal's, and the bare levels the strained film's.", "bare_work_function_eV": 5.37}, "fit": "2 cells of Ir₂Si(010) on 1 of LaSb₅O₁₂(10-14), with [001] along [1-210], in 73.1 Å² and 180 atoms; the film is strained by −4.7% and −4.7% in the plane and +4.9% along its normal", "values": {"electron_barrier_eV": 1.67, "hole_barrier_eV": 3.04, "work_of_separation_J_per_m2": 1.77, "shortest_distance_across_A": 1.6, "interface_dipole_eV": -0.09}, "standard_errors": {}, "definitions": {"electron_barrier_eV": "The substrate's conduction edge less the Fermi level.", "hole_barrier_eV": "The Fermi level less the substrate's valence edge.", "work_of_separation_J_per_m2": "The energy to part the interface into two relaxed slabs, with the film still strained.", "shortest_distance_across_A": "The shortest distance between an atom of the substrate and one of the film.", "interface_dipole_eV": "How far joining raises the film's levels against the substrate's, from where a common vacuum level puts them."}, "search": ["the learned potential PET-MAD, with D3's dispersion, relaxed 32 placings, and has a work of separation of 2.27 J/m² for this one", "LaSb₅O₁₂ ends, before relaxing and in one cell of its face, in O, Sb at 0.7 Å, SbO₃ at 1.2 Å, LaSbO₄ at 2.5 Å (the cut goes through a plane of O₃, and leaves it partly filled, with O)", "Ir₂Si ends, before relaxing and in one cell of its face, in Ir₄Si₂, Ir₄Si₂ at 2.0 Å"], "other_endings": [], "bonding": "shortest distance across 1.60 Å (Si–O, the film's atom first); contacts within 1.17 times their covalent radii and 0.7 Å of both atoms' shortest: Si–O 5.5 per nm² at 1.60–1.71 Å, Ir–O 2.7 per nm² at 2.08–2.40 Å, Ir–Sb 5.5 per nm² at 2.53–2.76 Å, Ir–La 1.4 per nm² at 3.84 Å", "structure": {"cell_A": [[7.285, 0.0, 0.0], [0.0, 10.033, 0.0], [0.0, 0.0, 48.0]], "symbols": "O Sb Sb O O O O O La Sb O O O O O O Sb Sb Sb Sb O O O O O O La Sb O O O O O O Sb Sb Sb Sb O O O O O O La Sb O O O O O O Sb Sb Sb Sb O O O O O O La Sb O O O O O O Sb Sb Sb Sb O O O O O O La Sb O O O O O O Sb Sb Sb Sb O O O O O O La Sb O O O O O Sb Sb O Ir Ir Ir Ir Si Si Ir Ir Ir Ir Si Si Ir Ir Ir Ir Si Si Ir Ir Ir Ir Si Si Ir Ir Ir Ir Si Si Ir Ir Ir Ir Si Si Ir Ir Ir Ir Si Si Ir Ir Ir Ir Si Si Ir Ir Ir Ir Si Si Ir Ir Ir Ir Si Si Ir Ir Ir Ir Si Si Ir Ir Ir Ir Si Si", "substrate_atoms": 108, "positions_from_the_learned_potential_A": [[6.77, 6.85, 7.23], [1.39, 6.34, 7.52], [0.01, 2.06, 8.2], [0.04, 0.13, 8.14], [1.69, 7.93, 8.57], [6.15, 7.58, 8.32], [1.46, 2.24, 9.51], [5.78, 2.18, 9.47], [3.76, 3.84, 9.71], [0.1, 8.7, 9.43], [5.61, 5.07, 9.5], [1.35, 5.14, 9.11], [3.63, 1.2, 10.47], [5.93, 9.45, 10.6], [1.36, 9.51, 10.74], [0.04, 7.25, 10.82], [7.19, 5.26, 10.61], [5.44, 1.25, 11.2], [1.82, 1.32, 11.24], [3.64, 7.37, 11.61], [3.58, 5.37, 11.61], [4.99, 3.12, 11.79], [2.27, 3.16, 11.79], [7.26, 1.45, 11.95], [5.09, 7.43, 12.94], [2.22, 7.48, 12.97], [0.01, 8.92, 12.92], [3.64, 3.92, 12.99], [2.19, 0.46, 13.0], [5.05, 0.38, 12.94], [0.0, 6.42, 13.94], [2.27, 4.72, 14.14], [5.01, 4.72, 14.14], [3.64, 2.5, 14.35], [3.64, 0.52, 14.35], [1.82, 6.57, 14.69], [5.46, 6.57, 14.69], [0.0, 2.58, 15.03], [0.0, 0.6, 15.03], [1.37, 8.41, 15.23], [5.91, 8.41, 15.23], [3.64, 6.71, 15.44], [1.44, 2.69, 16.39], [5.85, 2.69, 16.39], [3.64, 4.2, 16.41], [-0.0, 9.21, 16.41], [5.85, 5.7, 16.43], [1.44, 5.7, 16.43], [3.64, 1.68, 17.38], [5.91, 10.01, 17.58], [1.37, 10.01, 17.58], [-0.0, 7.79, 17.78], [-0.0, 5.81, 17.79], [5.46, 1.82, 18.13], [1.82, 1.82, 18.13], [3.64, 7.87, 18.47], [3.64, 5.89, 18.47], [5.01, 3.67, 18.67], [2.27, 3.67, 18.67], [0.0, 1.97, 18.88], [5.08, 7.98, 19.83], [2.2, 7.98, 19.83], [-0.0, 9.49, 19.85], [3.64, 4.47, 19.85], [2.2, 0.96, 19.86], [5.08, 0.96, 19.86], [-0.0, 6.97, 20.82], [2.27, 5.27, 21.02], [5.01, 5.27, 21.02], [3.64, 3.05, 21.22], [3.64, 1.07, 21.22], [1.82, 7.11, 21.57], [5.46, 7.11, 21.57], [-0.0, 3.13, 21.91], [0.0, 1.15, 21.91], [1.37, 8.96, 22.11], [5.91, 8.96, 22.11], [3.64, 7.26, 22.31], [1.37, 3.31, 23.35], [5.79, 3.19, 23.26], [3.62, 4.73, 23.31], [0.02, 9.76, 23.26], [5.83, 6.28, 23.34], [1.46, 6.21, 23.29], [3.53, 2.22, 24.32], [5.87, 0.49, 24.41], [1.3, 0.6, 24.47], [0.17, 8.33, 24.63], [0.03, 6.35, 24.63], [5.37, 2.31, 25.0], [1.71, 2.44, 25.1], [4.0, 8.33, 25.28], [3.64, 6.4, 25.56], [4.96, 4.15, 25.55], [2.21, 4.26, 25.68], [7.14, 2.47, 25.83], [5.46, 8.48, 26.53], [2.7, 8.99, 26.7], [7.2, 10.0, 26.58], [3.73, 4.94, 26.87], [1.94, 1.51, 26.83], [4.94, 1.23, 26.69], [2.65, 5.97, 28.25], [5.34, 5.38, 28.02], [3.49, 3.3, 27.91], [3.39, 0.51, 27.68], [7.15, 7.22, 28.17], [4.26, 8.0, 28.92], [4.02, 3.85, 40.67], [4.67, 1.34, 40.67], [6.75, 4.6, 40.66], [1.95, 2.09, 40.66], [1.88, 4.73, 40.76], [6.81, 2.22, 40.77], [1.02, 3.67, 38.61], [0.39, 6.18, 38.61], [5.65, 2.96, 38.57], [3.05, 5.47, 38.58], [3.23, 2.81, 38.66], [5.47, 5.32, 38.66], [4.02, 3.91, 36.55], [4.67, 1.4, 36.55], [6.71, 4.6, 36.53], [1.99, 2.09, 36.54], [1.81, 4.75, 36.53], [6.88, 2.24, 36.53], [1.02, 3.67, 34.46], [0.38, 6.18, 34.45], [5.64, 2.95, 34.52], [3.06, 5.5, 34.49], [3.23, 2.79, 34.49], [5.43, 5.34, 34.45], [4.04, 3.9, 32.5], [4.67, 1.39, 32.49], [6.63, 4.59, 32.5], [2.02, 2.08, 32.43], [1.8, 4.74, 32.36], [6.89, 2.23, 32.34], [0.91, 3.57, 30.37], [0.37, 6.06, 30.4], [5.5, 2.88, 30.43], [3.14, 5.21, 30.4], [3.03, 3.05, 29.46], [5.55, 5.11, 29.66], [4.02, 8.87, 40.67], [4.67, 6.36, 40.67], [6.75, 9.62, 40.66], [1.95, 7.11, 40.66], [1.88, 9.75, 40.76], [6.81, 7.24, 40.77], [1.02, 8.69, 38.61], [0.39, 1.16, 38.61], [5.65, 7.97, 38.57], [3.05, 0.45, 38.58], [3.23, 7.83, 38.66], [5.47, 0.3, 38.66], [4.02, 8.93, 36.55], [4.67, 6.42, 36.55], [6.71, 9.62, 36.53], [1.99, 7.11, 36.54], [1.81, 9.77, 36.53], [6.88, 7.26, 36.53], [1.04, 8.68, 34.49], [0.4, 1.15, 34.44], [5.62, 7.97, 34.47], [3.06, 0.43, 34.46], [3.24, 7.86, 34.41], [5.48, 0.29, 34.47], [4.02, 8.93, 32.3], [4.61, 6.42, 32.31], [6.76, 9.55, 32.45], [1.98, 7.15, 32.39], [1.87, 9.79, 32.12], [6.82, 7.19, 32.36], [1.15, 8.61, 30.09], [0.36, 1.09, 30.31], [5.75, 8.01, 30.34], [3.22, 0.86, 30.18], [2.86, 7.31, 29.28], [5.49, 0.29, 30.37]], "relaxed_positions_A": [[6.77, 6.85, 7.23], [1.39, 6.34, 7.52], [0.01, 2.06, 8.2], [0.04, 0.13, 8.14], [1.69, 7.93, 8.57], [6.15, 7.58, 8.32], [1.46, 2.24, 9.51], [5.78, 2.18, 9.47], [3.76, 3.84, 9.71], [0.1, 8.7, 9.43], [5.61, 5.07, 9.5], [1.35, 5.14, 9.11], [3.63, 1.2, 10.47], [5.93, 9.45, 10.6], [1.36, 9.51, 10.74], [0.04, 7.25, 10.82], [7.19, 5.26, 10.61], [5.44, 1.25, 11.2], [1.82, 1.32, 11.24], [3.64, 7.37, 11.61], [3.58, 5.37, 11.61], [4.99, 3.12, 11.79], [2.27, 3.16, 11.79], [7.26, 1.45, 11.95], [5.09, 7.43, 12.94], [2.22, 7.48, 12.97], [0.01, 8.92, 12.92], [3.64, 3.92, 12.99], [2.19, 0.46, 13.0], [5.05, 0.38, 12.94], [0.0, 6.42, 13.94], [2.27, 4.72, 14.14], [5.01, 4.72, 14.14], [3.64, 2.5, 14.35], [3.64, 0.52, 14.35], [1.82, 6.57, 14.69], [5.46, 6.57, 14.69], [0.0, 2.58, 15.03], [0.0, 0.6, 15.03], [1.37, 8.41, 15.23], [5.91, 8.41, 15.23], [3.64, 6.71, 15.44], [1.44, 2.69, 16.39], [5.85, 2.69, 16.39], [3.64, 4.2, 16.41], [0.0, 9.21, 16.41], [5.85, 5.7, 16.43], [1.44, 5.7, 16.43], [3.64, 1.68, 17.38], [5.91, 10.01, 17.58], [1.37, 10.01, 17.58], [0.0, 7.79, 17.78], [0.0, 5.81, 17.79], [5.46, 1.82, 18.13], [1.82, 1.82, 18.13], [3.64, 7.87, 18.47], [3.64, 5.89, 18.47], [5.01, 3.67, 18.67], [2.27, 3.67, 18.67], [0.0, 1.97, 18.88], [5.08, 7.98, 19.83], [2.2, 7.98, 19.83], [0.0, 9.49, 19.85], [3.64, 4.47, 19.85], [2.2, 0.96, 19.86], [5.08, 0.96, 19.86], [0.0, 6.97, 20.82], [2.27, 5.27, 21.02], [5.01, 5.27, 21.02], [3.64, 3.05, 21.22], [3.64, 1.07, 21.22], [1.82, 7.11, 21.57], [5.46, 7.11, 21.57], [0.0, 3.13, 21.91], [0.0, 1.15, 21.91], [1.37, 8.96, 22.11], [5.91, 8.96, 22.11], [3.64, 7.26, 22.31], [1.37, 3.31, 23.34], [5.81, 3.2, 23.26], [3.63, 4.74, 23.33], [0.02, 9.77, 23.27], [5.84, 6.28, 23.32], [1.46, 6.23, 23.3], [3.55, 2.23, 24.31], [5.88, 0.52, 24.39], [1.31, 0.62, 24.44], [0.13, 8.34, 24.63], [0.03, 6.36, 24.64], [5.38, 2.33, 25.01], [1.74, 2.45, 25.09], [4.01, 8.36, 25.24], [3.7, 6.42, 25.53], [4.97, 4.17, 25.56], [2.24, 4.28, 25.64], [7.17, 2.49, 25.81], [5.41, 8.57, 26.55], [2.67, 9.0, 26.61], [7.22, 10.04, 26.6], [3.72, 4.97, 26.85], [2.0, 1.5, 26.8], [4.96, 1.26, 26.69], [2.6, 5.99, 28.18], [5.34, 5.47, 27.99], [3.48, 3.34, 27.87], [3.43, 0.44, 27.66], [7.05, 7.19, 28.12], [4.21, 8.01, 28.86], [4.0, 3.83, 40.65], [4.65, 1.32, 40.65], [6.72, 4.58, 40.64], [1.92, 2.08, 40.64], [1.86, 4.71, 40.74], [6.78, 2.2, 40.75], [0.99, 3.65, 38.59], [0.37, 6.16, 38.59], [5.62, 2.94, 38.55], [3.02, 5.45, 38.56], [3.2, 2.79, 38.64], [5.44, 5.3, 38.64], [4.0, 3.89, 36.53], [4.65, 1.38, 36.53], [6.68, 4.59, 36.51], [1.96, 2.07, 36.52], [1.79, 4.73, 36.51], [6.86, 2.23, 36.51], [1.02, 3.65, 34.43], [0.33, 6.16, 34.41], [5.59, 2.95, 34.48], [3.04, 5.5, 34.47], [3.2, 2.76, 34.44], [5.4, 5.31, 34.39], [3.98, 3.89, 32.48], [4.64, 1.37, 32.47], [6.64, 4.55, 32.43], [1.95, 2.05, 32.38], [1.76, 4.74, 32.31], [6.85, 2.2, 32.29], [0.9, 3.6, 30.32], [0.38, 6.08, 30.34], [5.42, 2.94, 30.4], [3.16, 5.19, 30.37], [2.95, 3.02, 29.39], [5.56, 5.16, 29.65], [4.0, 8.85, 40.65], [4.65, 6.34, 40.65], [6.72, 9.6, 40.64], [1.92, 7.09, 40.64], [1.86, 9.73, 40.74], [6.78, 7.22, 40.75], [0.99, 8.67, 38.59], [0.37, 1.15, 38.59], [5.62, 7.96, 38.55], [3.02, 0.43, 38.56], [3.2, 7.81, 38.64], [5.44, 0.29, 38.64], [4.0, 8.91, 36.53], [4.65, 6.4, 36.53], [6.68, 9.6, 36.51], [1.96, 7.09, 36.52], [1.79, 9.75, 36.51], [6.86, 7.24, 36.51], [1.02, 8.66, 34.45], [0.37, 1.14, 34.42], [5.58, 7.96, 34.44], [3.05, 0.42, 34.45], [3.22, 7.84, 34.35], [5.46, 0.26, 34.43], [3.99, 8.91, 32.25], [4.61, 6.39, 32.27], [6.77, 9.55, 32.39], [1.93, 7.12, 32.34], [1.85, 9.78, 32.04], [6.8, 7.21, 32.29], [1.13, 8.65, 30.02], [0.32, 1.14, 30.25], [5.71, 8.06, 30.29], [3.2, 0.84, 30.15], [2.83, 7.29, 29.25], [5.47, 0.32, 30.34]], "largest_force_eV_per_A": 0.054}, "notes_on_the_results": {"warnings": ["LaSb₅O₁₂'s bare levels, and so the dipole, are those of its partly filled plane, and may be far from a real surface's. So may the line-up, where the crystals hardly bond.", "The joined cell has rearranged, moving an atom of Sb in LaSb₅O₁₂ by 1.7 Å and an atom of Si in Ir₂Si by 1.2 Å, and another search could end elsewhere.", "The crystals have begun to react or mix, and the values include that. These atoms have lost at least half of their shortest bonds to their own crystal, and are bonded to the other: 2 O of LaSb₅O₁₂ (from Sb to Si), 1 Sb of LaSb₅O₁₂ (from O to Ir) and 1 Si of Ir₂Si (from Ir to O).", "Alone, the slab of LaSb₅O₁₂ has rearranged, moving an atom of O by 3.2 Å. Its bare levels are that slab's, and the work is measured against it."]}, "run_times": ["structure search with the learned potential PET-MAD and D3 (180 atoms): 644 s on 16 vCPUs (AMD EPYC).", "r²SCAN+rVV10 potentials and edges of a bulk crystal in our DFT code (18 atoms): 7 s on 16 vCPUs (AMD EPYC).", "HSE06 band edges of a bulk crystal in our DFT code (18 atoms): 17 s on 16 vCPUs (AMD EPYC).", "r²SCAN+rVV10 relaxation of a slab in our DFT code, 4 runs (72 to 180 atoms): 99 to 807 s each on 16 vCPUs (AMD EPYC, Intel Xeon).", "r²SCAN+rVV10 single point of a slab in our DFT code (180 atoms): 420 s on 60 vCPUs (Intel Xeon).", "r²SCAN+rVV10 single point of a slab in our DFT code, 2 runs (72 to 108 atoms): 168 to 222 s each on 16 vCPUs (Intel Xeon)."]}